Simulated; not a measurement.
{"what": "One Ar atom of 25 eV hits bare monoclinic ZrO₂(-111), along the normal, as an ion from a plasma would", "aimed_at": "point 1 of an evenly scattered sequence", "series": "Other records change one of the energy, the projectile, the angle, the aim and the surface.", "method": "Born–Oppenheimer dynamics on r²SCAN forces from plane-wave PAW DFT in VASP, at a cutoff of 400 eV, with the PAW files O_GW_new, Zr_sv_GW and Ar_GW, the Γ point, Gaussian smearing of 0.08 eV and no dipole correction. Our script moved the atoms by velocity Verlet, with a varying time step. The slab was relaxed in r²SCAN, to forces of 0.04 eV/Å, and starts at rest, with no thermal or zero-point motion. The Ar arrives as a neutral atom with 25 eV far from the surface, and stands for an ion that has been neutralised on its way in. The atoms at the slab's back are on weak springs, with friction and a mass of at least 16 daltons, so that they take up the shock as a deep solid would. Atoms over 4.6 Å to the side of the first contact have a weaker friction, which takes up what would have spread sideways, unless the projectile has touched them or they're off their sites. Spin-polarised states are tried as atoms come loose. They're also tried every 70 steps while a bond is broken. From 98 fs on, up to 32 more trials come every four steps while a recoil of B, C, N, O, S, Se, Mo or W that has been torn from its bonds has no moment, or has come back with a high spin (when a lower one is tried), and up to 20 of them every ten steps while a bond is broken and there's no spin. A torn recoil counts as loose. If a trial's state is lower, and the atom or group that gains the moment is loose, that gets the difference back as motion, having been pulled back by too high a state. Otherwise the difference is lost. Whatever comes clear of the slab is taken out of the cell, and its energy is corrected for the rest of its way by calculating it and the slab apart. The run ends 60 fs after the last atom had 1 eV or was on its way out, or at a limit of time or steps. It goes on for up to 510 fs after the hardest collision while a halogen, or a projectile heavier than He, is driven in and most of the energy is potential, since it may then rebound. If a bond has changed, an atom other than H is over 2 Å from its place, or the slab has gained or lost an atom, it's then relaxed with its back held, which is a sudden quench.", "surface": "The slab was cut from the bulk crystal, with 3 trilayers, of which the lowest is held. Its back is bare and relaxed. For this impact it was thickened by 3.3 Å of its crystal. The cell is Zr₄₈O₉₆, over 133 Å², and 12.1 Å thick. Here only 27 atoms count as its back, and the rest are free.", "known_errors": "This is one trajectory, and no yield or mean. The first collision changes smoothly with the aim and the energy, but what leaves and what damage stays can change wholly with a shift of a few tenths of an Å, as a real surface's vibrations would bring. The surface is undamaged, where one under a plasma is soon disordered. The electrons stay in their ground state, so an ion's neutralisation energy and any heating of the electrons are left out. Along the part of its path that lies no more than 1 Å outside the slab, Lindhard and Scharff's formula puts the projectile's loss to them at 1.3 eV (5% of its energy), which is only a rough guide for so slow an atom, and ignores the slab's gap, which should lessen it. The usual cells' sizes and frictions were tested with the learned potential NEP89 and a ZBL repulsion, on 780 impacts of Ar at 25 to 75 eV on 13 surfaces, against cells of about 800 to 1,500 atoms, which for the amorphous ones were wider but no deeper. The projectile's fate was the same in 97%, and the energy that it kept differed by a mean 0.4% of the impact's. Where either cell lost an atom off its top, both lost as many in about 70%. The counts of broken bonds differed by 28% of their mean. This sort of impact hasn't been checked against measurements.", "depths": "Depths count down from the host's top, which is the highest atom of its own elements in the slab at rest, outside any loose molecule, and are negative above that. Bonds are judged by distance.", "first_atoms_near_the_line_of_flight_in_r²SCAN": [{"atom": "O", "depth_Å": 1.2, "off_the_line_by_Å": 0.79, "bonded_to": "3 Zr", "its_shortest_bond_Å": 2.09, "Bader_charge_e": -1.34}, {"atom": "Zr", "depth_Å": 1.17, "off_the_line_by_Å": 1.61, "bonded_to": "6 O", "its_shortest_bond_Å": 2.02, "Bader_charge_e": 2.64}, {"atom": "O", "depth_Å": 3.14, "off_the_line_by_Å": 1.84, "bonded_to": "3 Zr", "its_shortest_bond_Å": 2.02, "Bader_charge_e": -1.3}, {"atom": "O", "depth_Å": 5.1, "off_the_line_by_Å": 0.74, "bonded_to": "4 Zr", "its_shortest_bond_Å": 2.16, "Bader_charge_e": -1.37}], "outcome_in_r²SCAN": "The Ar is reflected, and keeps 2.44 eV (9.8% of its energy). Nothing else leaves within 291 fs. No bond is left broken or new.", "the_trajectory_in_r²SCAN": {"fs": 291, "steps": 125, "the_projectile's_greatest_depth_Å": 0.81, "its_closest_approaches_Å": {"O": 1.72, "Zr": 1.87}, "what_came_clear": [{"what": "Ar", "through": "the top", "clear_after_fs": 231, "kinetic_energy_far_away_eV": 2.44, "degrees_from_the_normal": 21, "turned_by_degrees": 159, "cost_of_the_rest_of_its_way_when_taken_out_eV": 0.01}], "greatest_kinetic_energy_of_one_of_the_slab's_atoms_eV": {"O": {"in_the_trajectory": 7.63, "from_a_head-on_collision_of_two_free_atoms": 20.42}, "Zr": {"in_the_trajectory": 3.92, "from_a_head-on_collision_of_two_free_atoms": 21.18}}, "where_the_energy_is_at_the_end_eV": {"the_motion_of_all_that_left": 2.44, "the_motion_of_all_that_stayed": 7.57, "potential_energy": 9.14, "taken_up_by_friction": 6.08, "lost_by_the_total's_error": -0.23}, "some_steps": {"columns": ["fs", "the projectile's depth, Å", "its kinetic energy, eV", "its nearest atom, Å", "the slab's kinetic energy, eV", "the potential energy, eV"], "rows": [[1.2, -2.92, 25.03, "O 3.70", 0.0, -0.03], [7.1, -2.27, 25.05, "O 3.21", 0.0, -0.04], [13.0, -1.62, 24.89, "O 2.80", 0.0, 0.11], [18.9, -0.98, 23.65, "O 2.32", 0.03, 1.32], [25.0, -0.36, 18.08, "O 1.84", 0.66, 6.27], [31.7, 0.16, 7.37, "O 1.76", 5.65, 12.02], [34.8, 0.32, 4.24, "Zr 1.87", 8.46, 12.33], [51.6, 0.7, 1.87, "O 2.20", 9.29, 13.86], [115.3, 0.03, 1.93, "Zr 2.80", 7.66, 14.68], [152.6, -1.12, 2.5, "Zr 2.95", 9.55, 11.45], [188.5, -2.29, 2.5, "O 3.56", 9.87, 9.99], [225.1, -3.47, 2.46, "O 4.36", 9.93, 8.71], [267.1, null, null, null, 9.11, 8.28]]}}, "the_hardest_collision": {"about": "The step with the greatest force on the projectile, before anything had left. Its potential energy counts from the slab at rest and the projectile far away, and is a single point in each method on r²SCAN's structures.", "fs": 31.7, "depth_Å": 0.16, "nearest_atom": "O", "distance_Å": 1.76, "r²SCAN_force_eV_per_Å": 24.6, "the_projectile's_kinetic_energy_eV": 7.37, "potential_energy_eV": {"r²SCAN": 12.02, "r²SCAN+rVV10": 11.8, "PBEsol": 11.1, "RPBE": 12.65}, "the_methods'_spread": "1.55 eV, which is 6% of the impact's energy"}, "starting_structure": {"about": "36 atoms at and beneath the first contact, relaxed in r²SCAN. All places are in Cartesian Å, with x and y from the aim, and z from the host's top. The line of flight crosses x = y = 0 at z = 2.01.", "cell": [[11.97, 0.0, 0.0], [-4.981, 11.115, 0.0], [0.0, 0.0, 26.1]], "r²SCAN_gap_on_these_k-points_eV": 4.06, "atoms": ["O 0.82 2.12 0.00", "O 0.16 -5.29 0.00", "O -2.52 -2.48 -0.42", "O 3.80 1.23 -0.42", "O -1.85 4.93 -0.42", "O -1.93 1.14 -0.56", "O 3.72 -2.56 -0.56", "O -0.05 -2.68 -0.87", "O 0.62 4.73 -0.87", "Zr -0.69 3.04 -0.88", "Zr -1.36 -4.37 -0.88", "Zr 4.96 -0.67 -0.88", "Zr -1.32 -0.93 -1.17", "O 0.71 -0.35 -1.20", "Zr 1.94 1.32 -1.44", "Zr -4.38 -2.38 -1.44", "Zr 1.85 -2.16 -1.46", "Zr -3.80 1.54 -1.46", "O -3.36 -0.48 -1.98", "O 2.96 3.23 -1.98", "O 2.29 -4.18 -1.98", "O 3.09 -0.58 -2.17", "O -2.56 3.13 -2.17", "O 0.25 2.32 -2.51", "O -1.26 -1.33 -3.14", "O 1.47 -2.24 -3.54", "O -4.18 1.46 -3.54", "O 2.26 1.35 -3.77", "Zr -3.03 -0.41 -4.10", "O -1.74 1.21 -4.23", "Zr 2.78 -0.64 -4.32", "Zr 0.22 1.80 -4.51", "O -0.93 3.64 -4.66", "Zr -0.31 -2.19 -4.79", "O 0.70 -0.22 -5.10", "O -2.00 -1.23 -5.67"]}, "run_times": ["r²SCAN relaxation in VASP (144 atoms): 3,712 s on 32 vCPUs (AMD EPYC).", "single points of a free atom or molecule in VASP, in several spin states (r²SCAN) (1 atoms): 32 s on 16 vCPUs (AMD EPYC).", "a leg of a r²SCAN trajectory in VASP, 4 runs (145 atoms): 1,418 to 7,603 s each on 32 vCPUs (AMD EPYC, Intel Xeon).", "single points in VASP (r²SCAN, r²SCAN+rVV10, PBEsol, RPBE), 2 runs (144 to 145 atoms): 539 to 704 s each on 32 vCPUs (AMD EPYC, Intel Xeon).", "single points of a free atom or molecule in VASP, in several spin states (r²SCAN, r²SCAN+rVV10, PBEsol, RPBE) (1 atoms): 54 s on 16 vCPUs (AMD EPYC).", "r²SCAN single point in VASP, with Bader's charges by critic2 (144 atoms): 347 s on 32 vCPUs (AMD EPYC)."]}